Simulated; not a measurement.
{"formula": "Sc5Sn2Bi", "space_group": "I4/mcm", "property": "orbital make-up of the electronic states", "method": {"name": "r²SCAN, with Löwdin's projections of the states", "program": "our DFT code", "known_error": "In our tests on 61 crystals, our DFT code and VASP agreed within 0.05 eV on a centre and 1 point on a share nine times in ten, but another choice of orbitals often changes a share by 10 to 60% of itself, and typically moves a centre by 0.1 eV, or by 0.3 for an early metal's d and 0.7 for a metal's p."}, "notes": ["Our DFT code projects the states on free atoms' orbitals, made orthogonal by Löwdin's method, and our own script averages over energy, so counts and shares are approximate.", "A shell's centre is the mean energy of the middle 80% of its filled states, over all its element's atoms, and its marks are the means around their 10% and 90% points. Its count includes its share of the bonds, so a formally empty shell has one too.", "Energies are from the Fermi level, and states are counted down to −17 eV. A shell may have gaps between its marks, so its centre is a mean and needn't be a level. Weight in a distant band can pull a mark far out, and the centre too.", "Densities of states are of both spins, and are converged to about 5%, except beside narrow peaks and in dips. Those at the Fermi level are averaged over about 0.1 eV, so beside a steep edge they take in its tail.", "The rest of the states lies in shells that aren't named, such as most elements' outer s, or in no orbital, as between the atoms. Most metals' empty p shells aren't projected on, so their neighbours' counts and shares take in part of that weight.", "The d shell of Sc is wide enough to take in part of the neighbours' states, so its weight in the filled states and at the Fermi level can be too high.", "These states are calculated without spin–orbit coupling, which would split Bi 6p and Sn 5p.", "The remaining notes are on the crystal's structure and ground state.", "r²SCAN can give a metal moments that are too large, or that the real one lacks, and can choose the wrong order."], "structure": {"cell": {"a": 7.657, "c": 13.054}, "sites": [["Sc", "4c", 0, 0, 0], ["Sc", "16l", 0.1551, 0.6551, 0.1509], ["Sn", "8h", 0.3546, 0.8546, 0], ["Bi", "4a", 0, 0, 0.25]], "relaxed_in": "r²SCAN", "starting_structure": "a guess, made by putting other elements into a known structure and scaling its cell"}, "values": {"filled_shells": {"Sc 3d": {"electrons_per_atom": 1.9, "centre_eV": -1.46, "lower_mark_eV": -4.7, "upper_mark_eV": -0.2}, "Sn 5s": {"electrons_per_atom": 1.4, "centre_eV": -7.8, "lower_mark_eV": -9.0, "upper_mark_eV": -5.0}, "Sn 5p": {"electrons_per_atom": 3.3, "centre_eV": -2.5, "lower_mark_eV": -4.7, "upper_mark_eV": -1.0}, "Bi 6s": {"electrons_per_atom": 1.7, "centre_eV": -11.6, "lower_mark_eV": -11.7, "upper_mark_eV": -10.2}, "Bi 6p": {"electrons_per_atom": 4.0, "centre_eV": -3.22, "lower_mark_eV": -4.5, "upper_mark_eV": -1.7}}, "states_at_the_fermi_level_per_eV_per_atom": 0.79, "mean_states_per_eV_per_atom_in_ranges_from_the_fermi_level": {"−1.5 to 0 eV": 0.62, "−0.3 to 0 eV": 0.78, "0 to 0.3 eV": 0.74, "0 to 1.5 eV": 0.85}, "shares_at_the_fermi_level_percent": {"Sc 3d": 85, "Sn 5p": 6, "Bi 6p": 1, "the rest": 8}, "states_at_the_fermi_level_per_eV_per_atom_of_its_element": {"Sc 3d": 1.07, "Sn 5s": 0.007, "Sn 5p": 0.2, "Bi 6s": 0.004, "Bi 6p": 0.05}}, "ground_state": {"method": "r²SCAN", "program": "our DFT code", "energy_above_hull_meV_per_atom": 75, "magnetic_order": "ferromagnetic"}, "notes_on_the_results": {"notes": ["Within 1.5 eV of the Fermi level the density of states, per eV and atom and averaged over about 0.1 eV, is highest (1.23) at +0.60 eV. Within 1.5 eV of the Fermi level it is lowest (0.22) at −1.15 eV."]}, "run_times": {"this_property": ["Our DFT code, r²SCAN single point with density of states (16 atoms, 6×6×6 k-mesh, 10×10×10 k-mesh for the density of states, spin-polarised): 2.5 min on 16 vCPUs (Intel Xeon)."]}}